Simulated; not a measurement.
{"formula": "BiPd6O8", "space_group": "Fm-3m", "property": "Bader charges", "method": {"name": "r²SCAN, with Bader's analysis of the density", "program": "our DFT code", "known_error": "In our tests on over 100 crystals, our DFT code's and VASP's mean charges of an element differed by 0.01 e in the median, and by about 0.3 e at most, in perchlorates, where our DFT code's match a calculation with all the electrons."}, "notes": ["A Bader charge is not an oxidation state: in a salt it's usually smaller, and in an alloy it also counts how the atoms share the space.", "Our own script averages the atoms' charges, and gives any maximum of the density on a bond between two like atoms of a non-metal or metalloid to those atoms.", "Electrons between the atoms, as in an electride, count as an atom's unless the density has a maximum there.", "The values leave out spin–orbit coupling."], "structure": {"cell": {"a": 9.642}, "sites": [["Bi", "4a", 0, 0, 0], ["Pd", "24d", 0, 0.25, 0.25], ["O", "32f", 0.1429, 0.1429, 0.1429]], "relaxed_in": "r²SCAN", "starting_structure": "a guess, made by putting other elements into another crystal's structure, and relaxing or resizing it with learned potentials"}, "values": {"mean_charges_e": {"Bi": 2.11, "Pd": 0.94, "O": -0.97}, "mean_basin_volumes_Å3": {"Bi": 15.2, "Pd": 20.1, "O": 10.5}}, "ground_state": {"method": "r²SCAN", "program": "our DFT code", "energy_above_hull_meV_per_atom": 0, "magnetic_order": "none"}, "notes_on_the_results": {"notes": ["The basins leave out 2% of the cell, where the density is under 0.001 electrons per bohr³.", "The remaining notes are on the crystal's structure and ground state.", "The ground state's Fermi level lies about 0.2 eV above a gap of about 0.3 eV, with 1 electron between them for every 15 atoms."]}, "run_times": {"this_property": ["Our DFT code, r²SCAN single point with Bader charges (15 atoms, 432 k-points): 10 s on 4 vCPUs (AMD EPYC)."]}}